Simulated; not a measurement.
{"formula": "Pt2Sb", "space_group": "Aea2", "property": "Bader charges", "method": {"name": "r²SCAN, with Bader's analysis of the density", "program": "our DFT code", "known_error": "In our tests on over 100 crystals, our DFT code's and VASP's mean charges of an element differed by 0.01 e in the median, and by about 0.3 e at most, in perchlorates, where our DFT code's match a calculation with all the electrons."}, "notes": ["Sites are numbered by element in the order of the structure's list, and are given only where an element's atoms differ by 0.05 e or more.", "A Bader charge is not an oxidation state: in a salt it's usually smaller, and in an alloy it also counts how the atoms share the space.", "Our own script averages the atoms' charges, and gives any maximum of the density on a bond between two like atoms of a non-metal or metalloid to those atoms.", "Electrons between the atoms, as in an electride, count as an atom's unless the density has a maximum there.", "The values leave out spin–orbit coupling."], "values": {"mean_charges_e": {"Pt": -0.47, "Sb": 0.93}, "charges_of_unlike_sites_e": {"Pt1": -0.54, "Pt2": -0.39}, "mean_basin_volumes_Å3": {"Pt": 19.1, "Sb": 18.3}}, "structure": {"cell": {"a": 6.198, "b": 12.727, "c": 5.738}, "sites": [["Pt", "8b", 0.0999, 0.1274, 0], ["Pt", "8b", 0.2106, 0.4564, 0.2084], ["Sb", "8b", 0.0072, 0.3281, 0.9344]], "relaxed_in": "r²SCAN", "starting_structure": "a guess, made by putting other elements into another crystal's structure, and relaxing or resizing it with learned potentials"}, "ground_state": {"method": "r²SCAN", "program": "our DFT code", "energy_above_hull_meV_per_atom": 5, "magnetic_order": "none"}, "run_times": {"this_property": ["Our DFT code, r²SCAN single point with Bader charges (12 atoms, 384 k-points): 89 s on 4 vCPUs (AMD EPYC)."]}}